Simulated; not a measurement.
{"formula": "Mn2Pt5Cu", "space_group": "I4/mmm", "property": "orbital make-up of the electronic states", "method": {"name": "r²SCAN, with Löwdin's projections of the states", "program": "our DFT code", "known_error": "In our tests on 61 crystals, our DFT code and VASP agreed within 0.05 eV on a centre and 1 point on a share nine times in ten, but another choice of orbitals often changes a share by 10 to 60% of itself, and typically moves a centre by 0.1 eV, or by 0.3 for an early metal's d and 0.7 for a metal's p."}, "notes": ["Our DFT code projects the states on free atoms' orbitals, made orthogonal by Löwdin's method, and our own script averages over energy, so counts and shares are approximate.", "A shell's centre is the mean energy of the middle 80% of its filled states, over all its element's atoms, and its marks are the means around their 10% and 90% points. Its count includes its share of the bonds, so a formally empty shell has one too.", "Energies are from the Fermi level, and states are counted down to −12 eV. A shell may have gaps between its marks, so its centre is a mean and needn't be a level. Weight in a distant band can pull a mark far out, and the centre too.", "Densities of states are of both spins, and are converged to about 5%, except beside narrow peaks and in dips. Those at the Fermi level are averaged over about 0.1 eV, so beside a steep edge they take in its tail.", "The rest of the states lies in shells that aren't named, such as most elements' outer s, or in no orbital, as between the atoms. Most metals' empty p shells aren't projected on, so their neighbours' counts and shares take in part of that weight.", "These states are calculated without spin–orbit coupling, which would split Pt 5d.", "The remaining notes are on the crystal's structure and ground state.", "r²SCAN can give a metal moments that are too large, or that the real one lacks, and can choose the wrong order."], "values": {"filled_shells": {"Mn 3d": {"electrons_per_atom": 5.5, "centre_eV": -2.9, "lower_mark_eV": -5.2, "upper_mark_eV": -0.9}, "Pt 5d": {"electrons_per_atom": 9.0, "centre_eV": -3.39, "lower_mark_eV": -5.8, "upper_mark_eV": -0.9}, "Cu 3d": {"electrons_per_atom": 9.8, "centre_eV": -2.31, "lower_mark_eV": -4.0, "upper_mark_eV": -1.0}}, "states_at_the_fermi_level_per_eV_per_atom": 0.46, "mean_states_per_eV_per_atom_in_ranges_from_the_fermi_level": {"−1.5 to 0 eV": 1.14, "−0.3 to 0 eV": 0.58, "0 to 0.3 eV": 0.43, "0 to 1.5 eV": 0.28}, "shares_at_the_fermi_level_percent": {"Pt 5d": 66, "Mn 3d": 10, "Cu 3d": 4, "the rest": 19}, "states_at_the_fermi_level_per_eV_per_atom_of_its_element": {"Mn 3d": 0.19, "Pt 5d": 0.49, "Cu 3d": 0.14}}, "structure": {"cell": {"a": 5.523, "c": 7.634}, "sites": [["Mn", "4c", 0, 0.5, 0], ["Pt", "2a", 0, 0, 0], ["Pt", "8f", 0.25, 0.25, 0.25], ["Cu", "2b", 0, 0, 0.5]], "relaxed_in": "r²SCAN", "starting_structure": "a guess, made by putting other elements into another crystal's structure, and relaxing or resizing it with learned potentials"}, "ground_state": {"method": "r²SCAN", "program": "our DFT code", "energy_above_hull_meV_per_atom": 0, "magnetic_order": "ferromagnetic"}, "notes_on_the_results": {"notes": ["Within 1.5 eV of the Fermi level the density of states, per eV and atom and averaged over about 0.1 eV, is highest (1.51) at −1.35 eV. Within 1.5 eV of the Fermi level it is lowest (0.16) at +1.10 eV."]}, "run_times": {"this_property": ["Our DFT code, r²SCAN single point with density of states (8 atoms, 9×9×9 k-mesh, 17×17×17 k-mesh for the density of states, spin-polarised): 54 s on 16 vCPUs (AMD EPYC)."]}}